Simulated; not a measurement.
{"property": "nucleation of a metal on a surface: a small cluster, flat against heaped", "metal": "In", "atoms": 2, "substrate": "Si(111), with one CH₃ on each top Si atom", "series": ["In clusters on Si(111), with one CH₃ on each top Si atom, by the number of atoms", "Clusters of 2 atoms on Si(111), with one CH₃ on each top Si atom, by the metal", "Clusters of 2 In atoms, by the substrate"], "slab": "The slab was cut from the bulk crystal, with 3 bilayers and an H-capped back. The lowest bilayer and its H are held. Its cell has 99 atoms. A cluster on top may be only metastable, and bindings can't be compared between metals here.", "method": "Plane-wave PAW DFT, with a dipole correction, a 2×2 k-mesh and 0.03 eV of Gaussian smearing, from which the energies are extrapolated to none. r²SCAN+rVV10 (cutoff 510 eV) chose the structures. PBEsol (510 eV) and rev-vdW-DF2 (510 eV) relaxed those again wherever they give a value, with no wider search. All are on r²SCAN+rVV10's lattice. HSE06+D3(BJ) (510 eV) gives single points on r²SCAN+rVV10's structures. In the DFT code each final energy had a search for lower electronic states with collinear spins, which doesn't try every magnetic order. There is no spin–orbit, zero-point or thermal term, and no vibrations were calculated. The free atom is in each method's lowest state, which needn't be the real atom's.", "search": "The learned potentials PET-MAD-S v1.6.0 and PET-OMat-S v1.0.0 (with D3) and a third one relaxed 350 random, grown and altered starts, and any that split or came within 4.3 Å of its periodic image was dropped. r²SCAN+rVV10 at 450 eV on a 1×1 k-mesh shifted off Γ began to relax 12 of their low structures, and went on with 6, of which 2 had the full settings. A potential also chose some of the relaxations' steps, but every structure here ends on DFT's own forces (at most 0.06 eV/Å, or 0.08 in the other relaxed methods).", "definitions": "A cluster is heaped if an atom sits on top of others, or stands over 1.2 Å above one and clearly further from the slab, so an upright one counts. Any other is called flat, and can be tilted, puckered or even three-dimensional. Either may be a saddle. One under which a bond of the slab has parted counts apart, as reacted. Reactions, alloying and defects weren't searched for. But for their difference, the energies are of the lower of flat and heaped, and a positive binding is a gain.", "known_errors": "This method missed our own marks against measurements. In r²SCAN+rVV10, dimers' binding on metals had a median error of 47% (0.09 eV; always guessing the measured median gives 34%), too strong in 6 of 14, with the right sign in 10 of 11 changes over 0.1 eV. Lone atoms' binding, nearly all on metals, had a median error of 26% (0.53 eV; always guessing the measured median gives 15%), too strong in 21 of 26, with the right sign in 48 of 62 changes over 0.1 eV. Whether the flat cluster of six is the lower gave the observed wetting in 50 of 59 pairs, and wrongly said 'wets' in 9 and 'does not wet' in 0, while guessing that metals alone are wetted gets 50. No nitride, silica or passivated face was among these. A search of twice the effort from another seed, on 25 random pairs of this sort, ended over 0.1 eV lower for 8 of 129 structures and as much higher for 1 (by at most 1.2 eV, or 11% of that one's binding against free atoms). It found 6 forms that the first hadn't, and missed 3. With a denser mesh (and a metal one layer thicker) or a wider sheet, the binding per atom of 12 clusters of four against free atoms moved by at most 0.09 eV (2%). Heaped less flat moved by at most 0.11 eV (10% of its mean size), but for one case whose new search missed the lowest heap, by 2.0 eV.", "energies_eV": {"binding per atom, against lone adatoms": {"r²SCAN+rVV10": 0.66, "PBEsol": 0.67, "rev-vdW-DF2": 0.61, "HSE06+D3(BJ)": 0.61}, "binding of the last atom, against a lone adatom": {"r²SCAN+rVV10": 1.32, "PBEsol": 1.33, "rev-vdW-DF2": 1.23, "HSE06+D3(BJ)": 1.23}, "binding per atom, against free atoms": {"r²SCAN+rVV10": 0.94, "PBEsol": 0.89, "rev-vdW-DF2": 0.86, "HSE06+D3(BJ)": 1.0}}, "agreement_on_the_sign": {"binding per atom, against lone adatoms": "all 4 methods agree"}, "forms_not_found": {"heaped": "Of the heaped structures that r²SCAN+rVV10 followed, 4 became flat."}, "structures_in_r²SCAN+rVV10": {"surface_cell_ang": [[11.53, 0.0], [-5.77, 9.99]], "flat": {"shape": "a line", "raised_atoms": 0, "distances_between_neighbours_ang": [3.02], "each_atom's_nearest_in_the_slab_ang": ["H 2.88, H 3.04, H 3.06, C 3.19", "H 2.93, H 2.95, H 3.14, C 3.20"], "heights_over_the_clean_slab's_highest_atom_but_H_ang": [3.14, 3.15], "largest_move_of_a_slab_atom_but_H_ang": 0.03, "bader_charge_e": 0.05, "atoms'_Hirshfeld_moments_muB": [0.9, 0.9], "moment_of_the_cell_muB": 2.0, "highest_filled_and_lowest_empty_level_on_the_mesh_from_the_vacuum_eV": [-3.68, -3.12], "binding_within_the_cluster_lifted_off_and_frozen_eV": 1.42, "binding_of_that_frozen_cluster_to_the_slab_eV": 0.46, "distance_to_its_periodic_image_ang": 8.5, "atoms_from_its_middle_ang": ["In -0.75 1.31 0.00", "In 0.75 -1.31 0.00"], "nearest_slab_atoms_ang": ["H -0.31 0.80 -2.80", "H 1.38 -0.75 -2.80", "H -0.05 -1.80 -2.80", "H -1.95 1.48 -2.79", "H -0.55 2.56 -2.79", "H 1.58 -2.51 -2.77", "C -0.94 1.61 -3.17", "C 0.97 -1.69 -3.17"]}}, "states_in_HSE06+D3(BJ)": {"flat": {"moment_of_the_cell_muB": 2.0, "highest_filled_and_lowest_empty_level_on_the_mesh_from_the_vacuum_eV": [-3.67, -2.92]}, "clean slab": {"band_edges_from_the_vacuum_on_a_3x3_mesh_through_Gamma_eV": [-4.23, -2.56]}}, "lone_adatom": {"binding_against_the_free_atom_eV": {"r²SCAN+rVV10": 0.28, "PBEsol": 0.22, "rev-vdW-DF2": 0.25, "HSE06+D3(BJ)": 0.39}, "in_r²SCAN+rVV10": {"each_atom's_nearest_in_the_slab_ang": ["H 2.73, H 2.97, H 3.04"], "heights_over_the_clean_slab's_highest_atom_but_H_ang": [2.89], "largest_move_of_a_slab_atom_but_H_ang": 0.03, "bader_charge_e": 0.07, "atoms'_Hirshfeld_moments_muB": [0.8], "moment_of_the_cell_muB": 1.0, "highest_filled_and_lowest_empty_level_on_the_mesh_from_the_vacuum_eV": [-3.02, -2.87]}}, "free_atom's_unpaired_electrons": {"r²SCAN+rVV10": 1.0, "PBEsol": 1.0, "rev-vdW-DF2": 1.0, "HSE06+D3(BJ)": 1.0}, "clean_slab_in_r²SCAN+rVV10": {"band_edges_from_the_vacuum_on_a_3x3_mesh_through_Gamma_eV": [-3.96, -2.72]}, "run_times": ["relaxations with a learned potential, and not DFT, 5 runs (100 to 101 atoms): 1 to 9 s each on one shared H100.", "search for a cluster's structures on the learned potential PET-MAD-S v1.6.0, 2 runs (100 to 101 atoms): 175 to 471 s each on 8 vCPUs (AMD EPYC).", "search for a cluster's structures on the learned potential PET-OMat-S v1.0.0, 2 runs (100 to 101 atoms): 1,081 to 1,282 s each on 8 vCPUs (AMD EPYC).", "r²SCAN+rVV10 points of a first look at a cluster, in the DFT code, 3 runs (100 to 101 atoms): 86 to 283 s each on 8 vCPUs (AMD EPYC, AMD EPYC 9755, Intel Xeon).", "r²SCAN+rVV10 points of a first look at a cluster (first steps chosen on PET-MAD-S v1.6.0, corrected to them), in the DFT code, 3 runs (100 to 101 atoms): 131 to 352 s each on 8 vCPUs (AMD EPYC, Intel Xeon).", "r²SCAN+rVV10 points of a first look at a cluster (first steps chosen on PET-OMat-S v1.0.0, corrected to them), in the DFT code, 13 runs (100 to 101 atoms): 82 to 617 s each on 8 vCPUs (AMD EPYC, AMD EPYC 9755, Intel Xeon).", "r²SCAN+rVV10 points that relax a cluster (first steps chosen on PET-OMat-S v1.0.0, corrected to them), in the DFT code, 5 runs (100 to 101 atoms): 207 to 2,046 s each on 8 vCPUs (AMD EPYC, Intel Xeon).", "r²SCAN+rVV10 points that relax a cluster, with the search for lower states, in the DFT code, 2 runs (100 to 101 atoms): 599 to 902 s each on 16 vCPUs (Intel Xeon).", "r²SCAN+rVV10 points that relax a cluster, with the search for lower states (first steps chosen on PET-OMat-S v1.0.0, corrected to them), in the DFT code (101 atoms): 659 s on 16 vCPUs (Intel Xeon).", "PBEsol points that relax a cluster, with the search for lower states, in the DFT code, 2 runs (100 to 101 atoms): 175 to 298 s each on 16 vCPUs (Intel Xeon).", "rev-vdW-DF2 points that relax a cluster, with the search for lower states, in the DFT code, 2 runs (100 to 101 atoms): 167 to 261 s each on 16 vCPUs (Intel Xeon).", "HSE06+D3(BJ) single point of a cluster on its slab, with the search for lower states, in the DFT code (101 atoms): 589 s on 32 vCPUs (AMD EPYC).", "r²SCAN+rVV10 single points of a cluster lifted off its slab, with the search for lower states, in the DFT code (2 atoms): 159 s on 8 vCPUs (Intel Xeon).", "r²SCAN+rVV10 relaxation of a clean slab (99 atoms): 93 s on 16 vCPUs (AMD EPYC).", "test of whether clusters break a slab's bonds, on the learned potential PET-MAD-S v1.6.0 (103 atoms): 105 s on 4 vCPUs (Intel Xeon).", "test of whether clusters break a slab's bonds, on the learned potential PET-OMat-S v1.0.0 (103 atoms): 373 s on 4 vCPUs (AMD EPYC).", "drawing of a cluster's random starts, 14 runs (100 to 105 atoms): 3 to 5 s each on 4 vCPUs (AMD EPYC, Intel Xeon).", "r²SCAN+rVV10 points that relax a cluster, in the DFT code (100 atoms): 68 s on 8 vCPUs (Intel Xeon).", "r²SCAN+rVV10 points that relax a cluster (first steps chosen on PET-MAD-S v1.6.0, corrected to them), in the DFT code, 2 runs (100 atoms): 230 to 466 s each on 8 vCPUs (AMD EPYC, AMD EPYC 9755).", "r²SCAN+rVV10 points that relax a cluster, with the search for lower states (first steps chosen on PET-MAD-S v1.6.0, corrected to them), in the DFT code (100 atoms): 181 s on 16 vCPUs (AMD EPYC).", "PBEsol relaxation of a clean slab, 2 runs (99 atoms): 16 to 75 s each on 16 vCPUs (AMD EPYC).", "rev-vdW-DF2 relaxation of a clean slab, 2 runs (99 atoms): 27 to 80 s each on 16 vCPUs (AMD EPYC).", "HSE06+D3(BJ) single point of a cluster on its slab, with the search for lower states, in the DFT code (100 atoms): 35 s on one H100.", "r²SCAN+rVV10 single point of a clean slab, with the search for lower states, in the DFT code (99 atoms): 90 s on 16 vCPUs (AMD EPYC).", "r²SCAN+rVV10 states of a free atom in the DFT code (1 atoms): 201 s on 8 vCPUs (AMD EPYC).", "r²SCAN+rVV10 single point of a clean slab, for its band edges, in the DFT code (99 atoms): 9 s on one H200.", "PBEsol single point of a clean slab, with the search for lower states, in the DFT code (99 atoms): 69 s on 16 vCPUs (AMD EPYC).", "PBEsol states of a free atom in the DFT code (1 atoms): 118 s on 8 vCPUs (AMD EPYC).", "rev-vdW-DF2 single point of a clean slab, with the search for lower states, in the DFT code (99 atoms): 63 s on 16 vCPUs (AMD EPYC).", "rev-vdW-DF2 states of a free atom in the DFT code (1 atoms): 142 s on 8 vCPUs (AMD EPYC).", "HSE06+D3(BJ) single point of a clean slab, with the search for lower states, in the DFT code (99 atoms): 29 s on one H100.", "HSE06+D3(BJ) states of a free atom in the DFT code (1 atoms): 234 s on 8 vCPUs (AMD EPYC).", "HSE06+D3(BJ) single point of a clean slab, for its band edges, in the DFT code (99 atoms): 12 s on one H200."]}